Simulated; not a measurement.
{"formula": "K3Po2S", "space_group": "P-62m", "property": "orbital make-up of the electronic states", "method": {"name": "r²SCAN+rVV10, with Löwdin's projections of the states", "program": "our DFT code", "known_error": "In our tests on 61 crystals, our DFT code and VASP agreed within 0.05 eV on a centre and 1 point on a share nine times in ten, but another choice of orbitals often changes a share by 10 to 60% of itself, and typically moves a centre by 0.1 eV, or by 0.3 for an early metal's d and 0.7 for a metal's p."}, "notes": ["Our DFT code projects the states on free atoms' orbitals, made orthogonal by Löwdin's method, and our own script averages over energy, so counts and shares are approximate.", "A shell's centre is the mean energy of the middle 80% of its filled states, over all its element's atoms, and its marks are the means around their 10% and 90% points. Its count includes its share of the bonds, so a formally empty shell has one too.", "Energies are from the Fermi level, and states are counted down to −17 eV. A shell may have gaps between its marks, so its centre is a mean and needn't be a level. Weight in a distant band can pull a mark far out, and the centre too.", "Densities of states are of both spins, and are converged to about 5%, except beside narrow peaks and in dips. Those at the Fermi level are averaged over about 0.1 eV, so beside a steep edge they take in its tail.", "The empty d shell of K isn't projected on, though those of Ca, Sr and Ba are. So the other atoms' figures take in part of that weight, and can read up to about a fifth higher than they would beside one of those three.", "The rest of the states lies in shells that aren't named, such as most elements' outer s, or in no orbital, as between the atoms. Most metals' empty p shells aren't projected on, so their neighbours' counts and shares take in part of that weight.", "These states are calculated without spin–orbit coupling, which would split Po 6p.", "The remaining notes are on the crystal's structure and ground state.", "Nearly all the compounds of Po from which the hull is built are copies of like elements' compounds, so a missing competing phase is likelier than usual."], "structure": {"cell": {"a": 9.232, "c": 6.418}, "sites": [["K", "3f", 0.2893, 0, 0], ["K", "3g", 0.6821, 0, 0.5], ["Po", "4h", "1/3", "2/3", 0.2468], ["S", "2e", 0, 0, 0.3326]], "relaxed_in": "r²SCAN+rVV10", "starting_structure": "a guess, made by putting other elements into another crystal's structure, with its cell estimated from like compounds, by learned potentials and a fit to DFT's volumes"}, "values": {"filled_shells": {"K 3p": {"electrons_per_atom": 6.0, "centre_eV": -14.18, "lower_mark_eV": -14.4, "upper_mark_eV": -13.9}, "Po 6p": {"electrons_per_atom": 4.7, "centre_eV": -1.46, "lower_mark_eV": -3.2, "upper_mark_eV": -0.3}, "S 3p": {"electrons_per_atom": 4.8, "centre_eV": -2.64, "lower_mark_eV": -5.4, "upper_mark_eV": -0.9}}, "states_at_the_fermi_level_per_eV_per_atom": 0.42, "mean_states_per_eV_per_atom_in_ranges_from_the_fermi_level": {"−1.5 to 0 eV": 0.75, "−0.3 to 0 eV": 0.52, "0 to 0.3 eV": 0.15, "0 to 1.5 eV": 0.1}, "shares_at_the_fermi_level_percent": {"Po 6p": 95, "S 3p": 1, "the rest": 4}, "states_at_the_fermi_level_per_eV_per_atom_of_its_element": {"Po 6p": 1.19, "S 3p": 0.021}}, "ground_state": {"method": "r²SCAN+rVV10", "program": "our DFT code", "energy_above_hull_meV_per_atom": 49, "magnetic_order": "none"}, "notes_on_the_results": {"notes": ["Within 1.5 eV of the Fermi level the density of states, per eV and atom and averaged over about 0.1 eV, is highest (1.69) at −0.95 eV. It stays above half of that from −1.08 to −0.78 eV. Within 1.5 eV of the Fermi level it is lowest (0.057) at +1.00 eV.", "The remaining notes are on the crystal's structure and ground state.", "Spin–orbit coupling takes the ground state's density of states at the Fermi level from 0.42 to 0.28 per eV per atom."]}, "run_times": {"this_property": ["Our DFT code, r²SCAN+rVV10 single point with density of states (12 atoms, 150 k-points, 810-point k-mesh for the density of states): 89 s on 16 vCPUs (Intel Xeon)."]}}